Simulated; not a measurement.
{"material": "Pm-3m BaZrO₃(100) on P-4m2 HgCdTe₂(001) [zincblende (100)]", "family": "junctions of semiconductors and insulators", "design": {"substrate": "HgCdTe2", "film": "BaZrO3", "fit": 1}, "method": "One abrupt interface between two stoichiometric slabs in vacuum, at 0 K, with the film strained to the substrate. Indices are on the axes of each space group's standard setting. Each crystal was relaxed beforehand in r²SCAN+rVV10 in VASP. The learned potential PET-MAD ranked its faces and endings, and with D3 chose the arrangement, and but for magnetic metals and some other magnets set the film's thinning and inner displacements and each slab's far face, which DFT holds as they are. r²SCAN+rVV10 in our DFT code (PAW, 480 eV, dipole correction) relaxed up to 6 Å on each side of the interface, and the same atoms of each slab alone, for up to three pairs of endings. The values are those of the pair with the highest work of separation less the cost of its two cuts, which is the potential's less what the bare slabs gain in DFT. Band edges are those of the unstrained bulk crystals in HSE06, plus any spin–orbit shift from r²SCAN in VASP, lined up by the atoms' potentials in each slab's middle, and followed to the interface along any field there.", "check_against_measurements": {"summary": "The valence offsets were compared with published measurements on 103 pairs, whatever face was measured, and the conduction offsets on 40, many of them derived from measured gaps. They were 0.91 and 0.93 eV off (root mean square). Half of the valence offsets were within 0.38 eV, but 19 missed by over 1 eV, and the worst by 3.9 eV. Sorted afterwards, those with a face that is said to be made neutral by a partly filled plane, or with a warning of a field, did no better than predicting no change, and those with a gap of over 6 eV were about 1.2 eV off. The work and the dipole are unchecked. About a fifth of the library was added after this comparison: most of its magnets, ordered alloys and semimetals, every crystal of over 24 atoms, and those with Pr, Nd or a noble gas.", "properties": {"valence offset": {"bar": "missed, with a mean error in a change of 0.92 eV, against a bar of 0.35 and 1.76 for predicting no change", "least_change_taken_as_resolved": "0.95 eV"}, "conduction offset": {"bar": "missed, with a mean error in a change of 0.70 eV, against a bar of 0.35 and 1.42 for predicting no change", "least_change_taken_as_resolved": "0.95 eV"}}}, "warnings": ["Spin–orbit coupling may close or invert HgCdTe₂'s gap, which these edges don't allow for, so they may be out by a few tenths of an eV.", "Under this face, HgCdTe₂'s ordered cell has planes with unlike shares of Hg and Cd, where a random alloy's are alike. So its bare levels and the values belong to this ordering and ending, and needn't be the alloy's.", "HgCdTe₂ is a small ordered cell, which stands for a crystal whose mixed atoms are usually disordered. Its gap and band edges may differ from a random one's by a few tenths of an eV.", "Nothing tests how far the two crystals would react in time, or whether this interface could be grown. Other faces, endings or oxygen contents can give very different values."], "caution": "Some of these results are doubtful; see the notes after them.", "substrate": {"formula": "HgCdTe2", "space_group": "P-4m2", "lattice_lengths_A": [4.609, 4.609, 6.555], "face": "(001)", "cells_in_the_ending": 2, "outer_planes_before_relaxing": "Hg, Te₂ at 1.6 Å", "on_the_relaxed_bare_face": "each element's outermost atom lies at a depth of 0.0 Å for Hg, 0.1 Å for Te and 1.8 Å for Cd", "hse06_gap_eV": 0.43, "r2scan_rvv10_gap_without_spin_orbit_coupling_eV": 0.29, "spin_orbit_coupling_included": true, "bare_ionisation_energy_eV": 5.07, "bare_electron_affinity_eV": 4.63}, "film": {"formula": "BaZrO3", "space_group": "Pm-3m", "lattice_lengths_A": [4.195, 4.195, 4.195], "face": "(100)", "cells_in_the_ending": 1, "outer_planes_before_relaxing": "ZrO₂, BaO at 2.1 Å", "on_the_relaxed_bare_face": "each element's outermost atom lies at a depth of 0.0 Å for O, 0.0 Å for Zr and 2.0 Å for Ba", "note": "The lattice lengths are the unstrained crystal's, and the bare levels the strained film's.", "hse06_gap_eV": 4.68, "r2scan_rvv10_gap_without_spin_orbit_coupling_eV": 3.74, "spin_orbit_coupling_included": true, "bare_ionisation_energy_eV": 6.35, "bare_electron_affinity_eV": 1.67}, "fit": "5 cells of BaZrO₃(100) on 4 of HgCdTe₂(001), with [02-1] along [010], in 85.0 Å² and 189 atoms; the film is strained by −1.7% and −1.7% in the plane and +1.1% along its normal", "values": {"valence_offset_eV": -1.86, "conduction_offset_eV": 2.39, "work_of_separation_J_per_m2": 0.44, "shortest_distance_across_A": 2.48, "interface_dipole_eV": -0.58, "alignment": "straddling (type I), with the lower conduction edge in HgCdTe₂ and the higher valence edge in HgCdTe₂"}, "standard_errors": {"work_of_separation_J_per_m2": 0.02, "valence_offset_eV": 0.41, "conduction_offset_eV": 0.41, "interface_dipole_eV": 0.41, "shortest_distance_across_A": 0.13}, "definitions": {"valence_offset_eV": "The film's valence edge less the substrate's.", "conduction_offset_eV": "The film's conduction edge less the substrate's.", "work_of_separation_J_per_m2": "The energy to part the interface into two relaxed slabs, with the film still strained.", "shortest_distance_across_A": "The shortest distance between an atom of the substrate and one of the film.", "interface_dipole_eV": "How far joining raises the film's levels against the substrate's, from where a common vacuum level puts them.", "standard_errors": "Rough allowances for tied endings, a field in a slab, charge in r²SCAN's bands or a semimetal's gap on the k-mesh. They aren't statistical, and leave out the method's own error."}, "search": ["the learned potential PET-MAD, with D3's dispersion, relaxed 32 placings of 2 pairs of endings, and has a work of separation of 0.46 J/m² for this one", "HgCdTe₂(001) is made neutral by a partly filled outer plane, and ends, before relaxing and in 2 cells of its face, in Hg, Te₂ at 1.6 Å", "BaZrO₃ ends, before relaxing and in one cell of its face, in ZrO₂, BaO at 2.1 Å", "HgCdTe₂'s indices are on its ordered cell's axes, and its (001) is the (100) face of its parent zincblende"], "other_endings": ["in the same DFT with BaZrO₃ ending in BaO, ZrO₂ at 2.1 Å, which ranks 0.03 J/m² behind: valence offset −1.04 eV, conduction offset +3.20 eV, dipole −1.39 eV and work of separation 0.40 J/m², with a bare ionisation energy of 4.72 eV for BaZrO₃ and O–Hg nearest across (its joined cell's furthest atom, of Hg, moved 1.65 Å; less sure, for a rearranged joined cell and a rearranged bare slab)", "another pair of endings ties with the first, in this ranking or in the potential's alone, so its values could have come first"], "bonding": "shortest distance across 2.48 Å (O–Hg, the film's atom first); contacts within 1.17 times their covalent radii and 0.7 Å of both atoms' shortest: Zr–Hg 1.2 per nm² at 3.25 Å, Zr–Te 4.7 per nm² at 3.29–3.56 Å", "structure": {"cell_A": [[0.0, 9.218, 0.0], [-9.218, 0.0, 0.0], [0.0, 0.0, 60.48]], "symbols": "Hg Te Te Cd Cd Te Te Hg Hg Te Te Cd Cd Te Te Hg Hg Te Te Cd Cd Te Te Hg Hg Te Te Cd Cd Te Te Hg Hg Te Te Cd Cd Te Te Hg Hg Te Te Cd Cd Te Te Hg Hg Te Te Cd Cd Te Te Hg Hg Te Te Cd Cd Te Te Hg Ba O Zr O O Ba O Zr O O Ba O Zr O O Ba O Zr O O Ba O Zr O O Ba O Zr O O Ba O Zr O O Ba O Zr O O Ba O Zr O O Ba O Zr O O Ba O Zr O O Ba O Zr O O Ba O Zr O O Ba O Zr O O Ba O Zr O O Ba O Zr O O Ba O Zr O O Ba O Zr O O Ba O Zr O O Ba O Zr O O Ba O Zr O O Ba O Zr O O Ba O Zr O O Ba O Zr O O Ba O Zr O O", "substrate_atoms": 64, "positions_from_the_learned_potential_A": [[-9.22, 0.0, 7.62], [-9.22, 6.58, 7.73], [-0.0, 2.63, 7.74], [-6.91, 2.3, 9.43], [-6.92, 6.9, 9.43], [-6.9, 4.6, 11.06], [-2.32, 4.6, 11.06], [0.0, 0.0, 12.71], [0.0, 4.61, 12.71], [-0.0, 6.91, 14.36], [0.0, 2.3, 14.36], [-6.91, 2.3, 15.99], [-6.91, 6.91, 15.99], [-6.91, 4.61, 17.62], [-2.3, 4.61, 17.62], [0.0, 0.0, 19.26], [0.0, 4.61, 19.26], [-0.0, 6.91, 20.91], [0.0, 2.3, 20.91], [-6.91, 2.3, 22.54], [-6.91, 6.91, 22.54], [-6.91, 4.61, 24.17], [-2.3, 4.61, 24.17], [0.0, 0.0, 25.82], [0.0, 4.61, 25.82], [-0.04, 6.9, 27.46], [-9.22, 2.31, 27.49], [-6.88, 2.4, 29.07], [-6.96, 7.05, 29.06], [-6.33, 4.78, 30.73], [-2.38, 4.48, 30.78], [-8.95, 4.6, 31.08], [-4.61, 4.61, 7.62], [-4.61, 1.98, 7.73], [-4.61, 7.24, 7.74], [-2.3, 6.91, 9.43], [-2.31, 2.3, 9.43], [-2.29, 9.21, 11.06], [-6.93, 9.21, 11.06], [-4.61, 4.61, 12.71], [-4.61, 0.0, 12.71], [-4.61, 2.3, 14.36], [-4.61, 6.91, 14.36], [-2.3, 6.91, 15.99], [-2.3, 2.3, 15.99], [-2.3, 0.0, 17.62], [-6.91, 0.0, 17.62], [-4.61, 4.61, 19.26], [-4.61, 0.0, 19.26], [-4.61, 2.3, 20.91], [-4.61, 6.91, 20.91], [-2.3, 6.91, 22.54], [-2.3, 2.3, 22.54], [-2.3, 0.0, 24.17], [-6.91, 0.0, 24.17], [-4.61, 4.61, 25.82], [-4.61, 0.0, 25.82], [-4.56, 2.29, 27.5], [-4.64, 6.93, 27.47], [-2.35, 6.81, 29.06], [-2.27, 2.12, 29.15], [-2.19, 9.0, 30.82], [-7.43, 0.15, 30.74], [-4.83, 9.21, 31.31], [-6.0, 8.9, 52.74], [-3.24, 7.97, 52.86], [-3.24, 7.98, 50.8], [-4.17, 0.6, 50.78], [-5.08, 7.05, 50.78], [-6.0, 8.9, 48.62], [-3.24, 7.98, 48.64], [-3.24, 7.98, 46.53], [-4.16, 0.6, 46.53], [-5.08, 7.05, 46.53], [-6.0, 8.9, 44.41], [-3.24, 7.98, 44.41], [-3.24, 7.98, 42.29], [-4.16, 0.6, 42.29], [-5.08, 7.05, 42.29], [-6.0, 8.9, 40.17], [-3.24, 7.98, 40.17], [-3.25, 7.98, 38.06], [-4.14, 0.61, 38.14], [-5.08, 7.04, 38.09], [-6.03, 8.89, 35.87], [-3.37, 8.02, 35.93], [-3.2, 7.97, 33.91], [-4.22, 0.59, 33.73], [-5.08, 7.06, 33.8], [-2.31, 1.53, 52.74], [-8.77, 0.6, 52.86], [-8.77, 0.6, 50.8], [-0.48, 2.44, 50.78], [-1.4, 8.89, 50.78], [-2.31, 1.52, 48.62], [-8.77, 0.6, 48.64], [-8.77, 0.6, 46.53], [-0.47, 2.45, 46.53], [-1.39, 8.9, 46.53], [-2.32, 1.52, 44.41], [-8.77, 0.6, 44.41], [-8.77, 0.6, 42.29], [-0.47, 2.45, 42.29], [-1.39, 8.9, 42.29], [-2.32, 1.52, 40.17], [-8.77, 0.6, 40.17], [-8.77, 0.6, 38.05], [-0.5, 2.43, 38.09], [-1.39, 8.88, 38.03], [-2.29, 1.53, 35.91], [-8.74, 0.66, 35.94], [-8.77, 0.61, 33.88], [-0.5, 2.43, 33.84], [-1.39, 8.9, 34.13], [-4.15, 5.21, 52.74], [-1.4, 4.28, 52.86], [-1.4, 4.29, 50.8], [-2.32, 6.13, 50.78], [-3.24, 3.36, 50.78], [-4.16, 5.21, 48.62], [-1.39, 4.29, 48.64], [-1.39, 4.29, 46.53], [-2.32, 6.13, 46.53], [-3.24, 3.37, 46.53], [-4.16, 5.21, 44.41], [-1.39, 4.29, 44.41], [-1.39, 4.29, 42.29], [-2.32, 6.13, 42.29], [-3.24, 3.37, 42.29], [-4.16, 5.21, 40.17], [-1.39, 4.29, 40.17], [-1.39, 4.29, 38.05], [-2.32, 6.14, 38.04], [-3.25, 3.39, 38.05], [-4.16, 5.23, 35.91], [-1.31, 4.27, 35.93], [-1.43, 4.27, 33.88], [-2.31, 6.15, 34.02], [-3.26, 3.36, 34.06], [-0.47, 7.06, 52.74], [-6.93, 6.13, 52.86], [-6.93, 6.13, 50.8], [-7.86, 7.97, 50.78], [-8.77, 5.21, 50.78], [-0.47, 7.05, 48.62], [-6.92, 6.13, 48.64], [-6.93, 6.13, 46.53], [-7.85, 7.98, 46.53], [-8.77, 5.21, 46.53], [-0.47, 7.05, 44.41], [-6.93, 6.13, 44.41], [-6.93, 6.13, 42.29], [-7.85, 7.98, 42.29], [-8.77, 5.21, 42.29], [-0.47, 7.05, 40.17], [-6.93, 6.13, 40.17], [-6.93, 6.13, 38.06], [-7.84, 7.98, 38.07], [-8.76, 5.2, 38.1], [-0.45, 7.05, 35.88], [-6.95, 6.16, 35.92], [-6.91, 6.13, 33.88], [-7.86, 7.96, 33.97], [-8.77, 5.19, 33.76], [-7.84, 3.37, 52.74], [-5.09, 2.44, 52.86], [-5.08, 2.44, 50.8], [-6.01, 4.28, 50.78], [-6.93, 1.52, 50.78], [-7.84, 3.37, 48.62], [-5.08, 2.44, 48.64], [-5.08, 2.45, 46.53], [-6.0, 4.29, 46.53], [-6.93, 1.52, 46.53], [-7.85, 3.37, 44.41], [-5.08, 2.45, 44.41], [-5.08, 2.45, 42.29], [-6.0, 4.29, 42.29], [-6.93, 1.52, 42.29], [-7.85, 3.37, 40.17], [-5.08, 2.45, 40.17], [-5.08, 2.44, 38.08], [-6.01, 4.28, 38.03], [-6.93, 1.53, 38.09], [-7.87, 3.37, 35.89], [-5.05, 2.31, 35.97], [-5.1, 2.47, 33.99], [-6.0, 4.29, 34.14], [-6.94, 1.55, 33.99]], "relaxed_positions_A": [[-9.22, 0.0, 7.62], [-9.22, 6.58, 7.73], [-0.0, 2.63, 7.74], [-6.91, 2.3, 9.43], [-6.92, 6.9, 9.43], [-6.9, 4.6, 11.06], [-2.32, 4.6, 11.06], [0.0, 0.0, 12.71], [0.0, 4.61, 12.71], [0.0, 6.91, 14.36], [0.0, 2.3, 14.36], [-6.91, 2.3, 15.99], [-6.91, 6.91, 15.99], [-6.91, 4.61, 17.62], [-2.3, 4.61, 17.62], [0.0, 0.0, 19.26], [0.0, 4.61, 19.26], [0.0, 6.91, 20.91], [0.0, 2.3, 20.91], [-6.91, 2.3, 22.54], [-6.91, 6.91, 22.54], [-6.91, 4.61, 24.17], [-2.3, 4.61, 24.17], [0.0, 0.0, 25.82], [0.0, 4.61, 25.82], [-0.01, 6.89, 27.44], [-9.23, 2.31, 27.46], [-6.9, 2.35, 29.07], [-6.93, 6.99, 29.07], [-6.31, 4.7, 30.69], [-2.38, 4.52, 30.77], [-8.94, 4.62, 31.18], [-4.61, 4.61, 7.62], [-4.61, 1.98, 7.73], [-4.61, 7.24, 7.74], [-2.3, 6.91, 9.43], [-2.31, 2.3, 9.43], [-2.29, 9.21, 11.06], [-6.93, 9.21, 11.06], [-4.61, 4.61, 12.71], [-4.61, 0.0, 12.71], [-4.61, 2.3, 14.36], [-4.61, 6.91, 14.36], [-2.3, 6.91, 15.99], [-2.3, 2.3, 15.99], [-2.3, 0.0, 17.62], [-6.91, 0.0, 17.62], [-4.61, 4.61, 19.26], [-4.61, 0.0, 19.26], [-4.61, 2.3, 20.91], [-4.61, 6.91, 20.91], [-2.3, 6.91, 22.54], [-2.3, 2.3, 22.54], [-2.3, 0.0, 24.17], [-6.91, 0.0, 24.17], [-4.61, 4.61, 25.82], [-4.61, 0.0, 25.82], [-4.58, 2.29, 27.46], [-4.62, 6.93, 27.44], [-2.32, 6.84, 29.07], [-2.29, 2.18, 29.14], [-2.18, 9.06, 30.79], [-7.44, 0.08, 30.73], [-4.85, 9.18, 31.38], [-6.0, 8.91, 52.76], [-3.25, 7.98, 52.88], [-3.24, 7.99, 50.82], [-4.17, 0.61, 50.79], [-5.09, 7.06, 50.79], [-6.01, 8.91, 48.63], [-3.24, 7.99, 48.65], [-3.24, 7.99, 46.54], [-4.16, 0.61, 46.54], [-5.09, 7.06, 46.54], [-6.01, 8.91, 44.42], [-3.24, 7.99, 44.42], [-3.24, 7.99, 42.3], [-4.16, 0.61, 42.3], [-5.09, 7.06, 42.3], [-6.01, 8.91, 40.18], [-3.24, 7.99, 40.18], [-3.25, 7.99, 38.09], [-4.15, 0.62, 38.15], [-5.09, 7.05, 38.1], [-6.04, 8.9, 35.89], [-3.38, 8.04, 35.94], [-3.2, 7.98, 33.94], [-4.21, 0.61, 33.69], [-5.09, 7.09, 33.74], [-2.32, 1.54, 52.76], [-8.78, 0.61, 52.88], [-8.77, 0.61, 50.82], [-0.49, 2.45, 50.79], [-1.4, 8.9, 50.79], [-2.32, 1.53, 48.63], [-8.77, 0.61, 48.65], [-8.77, 0.61, 46.54], [-0.48, 2.46, 46.54], [-1.4, 8.91, 46.54], [-2.32, 1.53, 44.42], [-8.77, 0.61, 44.42], [-8.77, 0.61, 42.3], [-0.48, 2.46, 42.3], [-1.4, 8.91, 42.3], [-2.32, 1.53, 40.18], [-8.77, 0.61, 40.18], [-8.77, 0.62, 38.07], [-0.5, 2.45, 38.1], [-1.39, 8.89, 38.04], [-2.3, 1.54, 35.92], [-8.75, 0.68, 35.95], [-8.77, 0.61, 33.9], [-0.5, 2.45, 33.84], [-1.4, 8.92, 34.14], [-4.16, 5.22, 52.76], [-1.4, 4.29, 52.88], [-1.4, 4.3, 50.82], [-2.33, 6.14, 50.79], [-3.24, 3.37, 50.79], [-4.16, 5.22, 48.63], [-1.4, 4.3, 48.65], [-1.4, 4.3, 46.54], [-2.32, 6.14, 46.54], [-3.24, 3.38, 46.54], [-4.16, 5.22, 44.42], [-1.4, 4.3, 44.42], [-1.4, 4.3, 42.3], [-2.32, 6.14, 42.3], [-3.24, 3.38, 42.3], [-4.16, 5.22, 40.18], [-1.4, 4.3, 40.18], [-1.39, 4.3, 38.08], [-2.32, 6.15, 38.05], [-3.25, 3.4, 38.05], [-4.17, 5.23, 35.93], [-1.29, 4.3, 35.94], [-1.44, 4.28, 33.92], [-2.32, 6.16, 34.03], [-3.26, 3.38, 34.07], [-0.47, 7.07, 52.76], [-6.93, 6.14, 52.88], [-6.93, 6.14, 50.82], [-7.86, 7.98, 50.79], [-8.77, 5.22, 50.79], [-0.47, 7.06, 48.63], [-6.93, 6.14, 48.65], [-6.93, 6.14, 46.54], [-7.85, 7.99, 46.54], [-8.77, 5.22, 46.54], [-0.48, 7.06, 44.42], [-6.93, 6.14, 44.42], [-6.93, 6.14, 42.3], [-7.85, 7.99, 42.3], [-8.77, 5.22, 42.3], [-0.48, 7.06, 40.18], [-6.93, 6.14, 40.18], [-6.93, 6.14, 38.08], [-7.84, 7.99, 38.07], [-8.77, 5.22, 38.11], [-0.46, 7.07, 35.9], [-6.95, 6.17, 35.92], [-6.91, 6.15, 33.89], [-7.87, 7.97, 34.0], [-8.77, 5.21, 33.67], [-7.85, 3.38, 52.76], [-5.09, 2.45, 52.88], [-5.09, 2.45, 50.82], [-6.02, 4.29, 50.79], [-6.93, 1.53, 50.79], [-7.85, 3.38, 48.63], [-5.09, 2.45, 48.65], [-5.09, 2.46, 46.54], [-6.01, 4.3, 46.54], [-6.93, 1.53, 46.54], [-7.85, 3.38, 44.42], [-5.09, 2.46, 44.42], [-5.09, 2.46, 42.3], [-6.01, 4.3, 42.3], [-6.93, 1.53, 42.3], [-7.85, 3.38, 40.18], [-5.09, 2.46, 40.18], [-5.08, 2.45, 38.09], [-6.01, 4.29, 38.04], [-6.93, 1.54, 38.1], [-7.86, 3.37, 35.9], [-5.05, 2.32, 35.97], [-5.11, 2.48, 33.99], [-6.01, 4.3, 34.13], [-6.94, 1.56, 33.98]], "largest_force_eV_per_A": 0.012}, "notes_on_the_results": {"warnings": ["HgCdTe₂'s bare levels, and so the dipole, are those of its partly filled plane, and may be far from a real surface's. So may the line-up, where the crystals hardly bond.", "In the slab of BaZrO₃, the elements' potentials have shifted from the bulk's by amounts that differ by 0.29 eV, and their mean places its edges.", "The joined cell has rearranged, moving an atom of Hg in HgCdTe₂ by 1.2 Å, and another search could end elsewhere.", "Alone, the slab of HgCdTe₂ has rearranged, moving an atom of Hg by 1.5 Å, much as in the joined cell. Its bare levels are that slab's, and the work is measured against it."]}, "run_times": ["structure search with the learned potential PET-MAD and D3 (189 atoms): 345 s on 16 vCPUs (AMD EPYC).", "r²SCAN+rVV10 potentials and edges of a bulk crystal in our DFT code, 2 runs (4 to 5 atoms): 4 to 5 s each on 16 vCPUs (AMD EPYC).", "HSE06 band edges of a bulk crystal in our DFT code, 2 runs (4 to 5 atoms): 5 to 8 s each on 16 vCPUs (AMD EPYC).", "r²SCAN+rVV10 relaxation of a slab in our DFT code, 5 runs (64 to 189 atoms): 58 to 1,841 s each on 16 vCPUs (AMD EPYC, Intel Xeon).", "r²SCAN+rVV10 single point of a slab in our DFT code, 5 runs (64 to 189 atoms): 32 to 321 s each on 16 vCPUs (AMD EPYC, Intel Xeon)."]}